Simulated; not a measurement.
{"formula": "Sc5Ir6In", "space_group": "Immm", "property": "orbital make-up of the electronic states", "method": {"name": "r²SCAN, with Löwdin's projections of the states", "program": "our DFT code", "known_error": "In our tests on 61 crystals, our DFT code and VASP agreed within 0.05 eV on a centre and 1 point on a share nine times in ten, but another choice of orbitals often changes a share by 10 to 60% of itself, and typically moves a centre by 0.1 eV, or by 0.3 for an early metal's d and 0.7 for a metal's p."}, "notes": ["Our DFT code projects the states on free atoms' orbitals, made orthogonal by Löwdin's method, and our own script averages over energy, so counts and shares are approximate.", "A shell's centre is the mean energy of the middle 80% of its filled states, over all its element's atoms, and its marks are the means around their 10% and 90% points. Its count includes its share of the bonds, so a formally empty shell has one too.", "Energies are from the Fermi level, and states are counted down to −12 eV, or −17 for Sc 3d, In 5s and In 5p. A shell may have gaps between its marks, so its centre is a mean and needn't be a level. Weight in a distant band can pull a mark far out, and the centre too.", "Densities of states are of both spins, and are converged to about 5%, except beside narrow peaks and in dips. Those at the Fermi level are averaged over about 0.1 eV, so beside a steep edge they take in its tail.", "The rest of the states lies in shells that aren't named, such as most elements' outer s, or in no orbital, as between the atoms. Most metals' empty p shells aren't projected on, so their neighbours' counts and shares take in part of that weight.", "The d shell of Sc is wide enough to take in part of the neighbours' states, so its weight in the filled states and at the Fermi level can be too high.", "These states are calculated without spin–orbit coupling, which would split In 5p and Ir 5d."], "structure": {"cell": {"a": 4.538, "b": 6.426, "c": 13.617}, "sites": [["Sc", "2a", 0, 0, 0], ["Sc", "4i", 0, 0, 0.3372], ["Sc", "4j", 0.5, 0, 0.1681], ["Ir", "4h", 0, 0.2578, 0.5], ["Ir", "8l", 0, 0.2465, 0.1687], ["In", "2d", 0.5, 0, 0.5]], "relaxed_in": "r²SCAN", "starting_structure": "a guess, made by putting other elements into another crystal's structure, and relaxing or resizing it with learned potentials"}, "values": {"filled_shells": {"Sc 3d": {"electrons_per_atom": 1.9, "centre_eV": -3.07, "lower_mark_eV": -5.0, "upper_mark_eV": -1.0}, "Ir 5d": {"electrons_per_atom": 8.1, "centre_eV": -3.11, "lower_mark_eV": -4.6, "upper_mark_eV": -1.7}, "In 5s": {"electrons_per_atom": 1.1, "centre_eV": -7.19, "lower_mark_eV": -8.8, "upper_mark_eV": -2.3}, "In 5p": {"electrons_per_atom": 2.4, "centre_eV": -4.13, "lower_mark_eV": -6.3, "upper_mark_eV": -1.0}}, "states_at_the_fermi_level_per_eV_per_atom": 0.11, "mean_states_per_eV_per_atom_in_ranges_from_the_fermi_level": {"−1.5 to 0 eV": 0.32, "−0.3 to 0 eV": 0.094, "0 to 0.3 eV": 0.19, "0 to 1.5 eV": 0.57}, "shares_at_the_fermi_level_percent": {"Ir 5d": 54, "Sc 3d": 15, "In 5p": 11, "the rest": 19}, "states_at_the_fermi_level_per_eV_per_atom_of_its_element": {"Sc 3d": 0.039, "Ir 5d": 0.12, "In 5s": 0.004, "In 5p": 0.14}}, "ground_state": {"method": "r²SCAN", "program": "our DFT code", "energy_above_hull_meV_per_atom": 0, "magnetic_order": "none"}, "notes_on_the_results": {"notes": ["Within 1.5 eV of the Fermi level the density of states, per eV and atom and averaged over about 0.1 eV, is highest (0.77) at the upper end of that range. Within 1.5 eV of the Fermi level it is lowest (0.084) at −0.10 eV."]}, "run_times": {"this_property": ["Our DFT code, r²SCAN single point with density of states (12 atoms, 8×8×8 k-mesh, 15×15×15 k-mesh for the density of states): 60 s on 16 vCPUs (AMD EPYC)."]}}